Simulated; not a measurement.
{"material": "Fm-3m HfN(100) on P4₂/nmc HfO₂(001)", "family": "metals on semiconductors and insulators", "design": {"substrate": "HfO2 P4_2/nmc", "film": "HfN", "fit": 1}, "method": "One abrupt interface between two stoichiometric slabs in vacuum, at 0 K, with the film strained to the substrate. Indices are on the axes of each space group's standard setting. Each crystal was relaxed beforehand in r²SCAN+rVV10 in VASP. The learned potential PET-MAD ranked its faces and endings, and with D3 chose the arrangement, and but for magnetic metals and some other magnets set the film's thinning and inner displacements and each slab's far face, which DFT holds as they are. r²SCAN+rVV10 in our DFT code (PAW, 480 eV, dipole correction) relaxed up to 6 Å on each side of the interface, and the same atoms of each slab alone, for up to three pairs of endings. The values are those of the pair with the highest work of separation less the cost of its two cuts, which is the potential's less what the bare slabs gain in DFT. Band edges are those of the unstrained bulk crystals in HSE06, plus any spin–orbit shift from r²SCAN in VASP, lined up by the atoms' potentials in each slab's middle, and followed to the interface along any field there.", "check_against_measurements": {"summary": "The barriers were compared with published measurements on 249 pairs, whatever face was measured and with a pair's two barriers related by its measured gap, and were 0.45 eV off for electrons and 0.53 for holes (root mean square), with the largest misses on wide gaps. Their differences between two substrates under one metal beat predicting none, though for electrons only narrowly without the gaps of over 5 eV, but those between two metals on one substrate didn't: they were 0.44 eV off against 0.38, though 70% of those measured at 0.2 eV or more had the right sign. The works were compared with those of 62 pairs, mostly from liquid drops on ceramics or glass and then raised by 28% (the median by which the solid metals' calculated surface energies exceed their liquids' measured surface tensions), and were 0.76 J/m² too high on average, most of all on nitrides, SiC and diamond, and their differences were worse than predicting none (1.04 against 0.54 J/m²). The dipole is unchecked. Where two metals' barriers were calculated to differ by 0.65 eV or more, the measured difference was typically a third of that, so a ranking of metals is the calculation's, and may not hold in real contacts. The 25 electron barriers that were calculated at 0.6 eV or less, with 1.5 eV or more for holes, were 0.5 eV too low on average. About a fifth of the library was added after this comparison: most of its magnets, ordered alloys and semimetals, every crystal of over 24 atoms, and those with Pr, Nd or a noble gas. Eleven electron barriers with those metals, seven of them Cr's, were then 0.77 eV off, or 0.43 without Cr on BN, which was 2.2 eV too low. Three more were stopped unfinished.", "properties": {"electron barrier": {"bar": "missed, with an error in a change of substrate of 0.63 eV, against a bar of 0.40 and 1.31 for predicting no change", "least_change_taken_as_resolved": "0.65 eV"}, "hole barrier": {"bar": "missed, with an error in a change of substrate of 0.80 eV, against a bar of 0.40 and 1.71 for predicting no change", "least_change_taken_as_resolved": "0.8 eV"}}, "failed": {"a barrier's change between two metals on one substrate": "an error of 0.44 eV, against a bar of 0.40 and 0.38 for predicting no change", "work of separation": "an error in a change of 1.04 J/m², against a bar of 0.45 and 0.54 for predicting no change"}}, "known_limit": "Against measurements of liquid metals on crystals with a gap, this method's works of separation did worse than predicting no change. They are those of ideal, clean faces, and can be many times the measured ones, above all on diamond, SiC and nitrides.", "warnings": ["Nothing tests how far the two crystals would react in time, or whether this interface could be grown. Other faces, endings or oxygen contents can give very different values."], "caution": "Some of these results are doubtful; see the notes after them.", "substrate": {"formula": "HfO2", "space_group": "P4_2/nmc", "lattice_lengths_A": [3.564, 3.564, 5.152], "face": "(001)", "cells_in_the_ending": 1, "outer_planes_before_relaxing": "O, Hf at 1.0 Å, O at 2.1 Å, O at 2.6 Å", "on_the_relaxed_bare_face": "each element's outermost atom lies at a depth of 0.0 Å for O and 0.9 Å for Hf", "hse06_gap_eV": 6.3, "r2scan_rvv10_gap_without_spin_orbit_coupling_eV": 5.16, "spin_orbit_coupling_included": true, "bare_ionisation_energy_eV": 9.05, "bare_electron_affinity_eV": 2.75}, "film": {"formula": "HfN", "space_group": "Fm-3m", "lattice_lengths_A": [4.514, 4.514, 4.514], "face": "(100)", "cells_in_the_ending": 1, "outer_planes_before_relaxing": "HfN, HfN at 2.3 Å", "on_the_relaxed_bare_face": "each element's outermost atom lies at a depth of 0.0 Å for N and 0.1 Å for Hf", "note": "The lattice lengths are the unstrained crystal's, and the bare levels the strained film's.", "bare_work_function_eV": 2.2}, "fit": "5 cells of HfN(100) on 4 of HfO₂(001), with [031] along [100], in 50.8 Å² and 144 atoms; the film is strained by −0.1% and −0.1% in the plane and +0.3% along its normal", "values": {"electron_barrier_eV": 1.08, "hole_barrier_eV": 5.23, "work_of_separation_J_per_m2": 1.92, "shortest_distance_across_A": 2.08, "interface_dipole_eV": -1.63}, "standard_errors": {}, "definitions": {"electron_barrier_eV": "The substrate's conduction edge less the Fermi level.", "hole_barrier_eV": "The Fermi level less the substrate's valence edge.", "work_of_separation_J_per_m2": "The energy to part the interface into two relaxed slabs, with the film still strained.", "shortest_distance_across_A": "The shortest distance between an atom of the substrate and one of the film.", "interface_dipole_eV": "How far joining raises the film's levels against the substrate's, from where a common vacuum level puts them."}, "search": ["the learned potential PET-MAD, with D3's dispersion, relaxed 32 placings, and has a work of separation of 2.09 J/m² for this one", "HfO₂ ends, before relaxing and in one cell of its face, in O, Hf at 1.0 Å, O at 2.1 Å, O at 2.6 Å", "HfN ends, before relaxing and in one cell of its face, in HfN, HfN at 2.3 Å"], "other_endings": [], "bonding": "shortest distance across 2.08 Å (Hf–O, the film's atom first); contacts within 1.17 times their covalent radii and 0.7 Å of both atoms' shortest: Hf–O 9.8 per nm² at 2.08–2.27 Å, N–Hf 5.9 per nm² at 2.25–2.58 Å", "structure": {"cell_A": [[7.128, 0.0, 0.0], [0.0, 7.128, 0.0], [0.0, 0.0, 44.8]], "symbols": "O Hf O O Hf O O Hf O O Hf O O Hf O O Hf O O Hf O O Hf O O Hf O O Hf O O Hf O O Hf O O Hf O O Hf O O Hf O O Hf O O Hf O O Hf O O Hf O O Hf O O Hf O O Hf O O Hf O O Hf O O Hf O O Hf O O Hf O O Hf O Hf N Hf N Hf N Hf N Hf N Hf N Hf N Hf N Hf N Hf N Hf N Hf N Hf N Hf N Hf N Hf N Hf N Hf N Hf N Hf N Hf N Hf N Hf N Hf N Hf N Hf N Hf N Hf N Hf N Hf N", "substrate_atoms": 84, "positions_from_the_learned_potential_A": [[1.76, 0.01, 6.96], [1.76, 1.79, 7.91], [7.11, 1.79, 8.84], [1.76, 0.01, 9.57], [7.1, 0.0, 10.54], [7.12, 1.78, 11.54], [1.78, 0.0, 12.14], [1.78, 1.78, 13.15], [0.0, 1.78, 14.19], [1.78, 0.0, 14.69], [0.0, 0.0, 15.73], [0.0, 1.78, 16.77], [1.78, 0.0, 17.27], [1.78, 1.78, 18.31], [0.02, 1.84, 19.41], [1.89, 0.18, 19.88], [0.11, 0.02, 20.82], [0.24, 1.8, 22.0], [1.57, 6.88, 22.46], [0.99, 1.3, 23.83], [6.18, 1.77, 24.43], [1.76, 3.57, 6.96], [1.76, 5.35, 7.91], [7.11, 5.36, 8.84], [1.76, 3.57, 9.57], [7.1, 3.56, 10.54], [7.12, 5.35, 11.54], [1.78, 3.56, 12.14], [1.78, 5.35, 13.15], [0.0, 5.35, 14.19], [1.78, 3.56, 14.69], [0.0, 3.56, 15.73], [0.0, 5.35, 16.77], [1.78, 3.56, 17.27], [1.78, 5.35, 18.31], [7.13, 5.69, 19.27], [1.7, 3.81, 20.14], [7.01, 3.43, 20.92], [6.82, 5.31, 21.75], [1.75, 3.22, 24.17], [2.22, 5.39, 23.92], [0.17, 5.92, 24.34], [5.32, 0.01, 6.96], [5.32, 1.79, 7.91], [3.54, 1.79, 8.84], [5.33, 0.01, 9.57], [3.54, 0.0, 10.54], [3.56, 1.78, 11.54], [5.35, 0.0, 12.14], [5.35, 1.78, 13.15], [3.56, 1.78, 14.19], [5.35, 0.0, 14.69], [3.56, 0.0, 15.73], [3.56, 1.78, 16.77], [5.35, 0.0, 17.27], [5.35, 1.78, 18.31], [3.54, 2.09, 19.32], [5.26, 0.25, 20.08], [3.52, 7.13, 21.1], [3.2, 1.92, 21.97], [4.99, 0.16, 22.77], [4.32, 2.06, 23.72], [2.91, 0.44, 24.39], [5.32, 3.57, 6.96], [5.32, 5.35, 7.91], [3.54, 5.36, 8.84], [5.33, 3.57, 9.57], [3.54, 3.56, 10.54], [3.56, 5.35, 11.54], [5.35, 3.56, 12.14], [5.35, 5.35, 13.15], [3.56, 5.35, 14.19], [5.35, 3.56, 14.69], [3.56, 3.56, 15.73], [3.56, 5.35, 16.77], [5.35, 3.56, 17.27], [5.35, 5.35, 18.31], [3.59, 5.41, 19.47], [5.42, 3.68, 19.77], [3.65, 3.6, 20.79], [3.46, 5.27, 22.14], [5.26, 3.42, 22.35], [5.54, 5.43, 23.26], [4.19, 4.43, 24.42], [3.79, 2.46, 37.64], [4.51, 4.6, 37.84], [4.5, 4.6, 35.48], [3.79, 2.46, 35.5], [3.79, 2.46, 33.22], [4.5, 4.6, 33.22], [4.5, 4.6, 30.96], [3.79, 2.46, 30.97], [3.78, 2.46, 28.69], [4.5, 4.59, 28.73], [4.51, 4.57, 26.5], [3.83, 2.42, 26.3], [5.22, 6.74, 37.64], [5.93, 1.75, 37.84], [5.93, 1.75, 35.48], [5.22, 6.74, 35.5], [5.21, 6.74, 33.22], [5.93, 1.75, 33.22], [5.93, 1.75, 30.96], [5.21, 6.74, 30.99], [5.21, 6.73, 28.73], [5.93, 1.74, 28.73], [5.96, 1.75, 26.52], [5.2, 6.72, 26.42], [0.94, 1.03, 37.64], [1.65, 3.17, 37.84], [1.65, 3.17, 35.48], [0.94, 1.03, 35.5], [0.94, 1.03, 33.22], [1.65, 3.17, 33.22], [1.65, 3.17, 30.94], [0.94, 1.03, 30.97], [0.95, 1.04, 28.69], [1.65, 3.17, 28.68], [1.65, 3.2, 26.44], [0.95, 1.06, 26.31], [2.37, 5.31, 37.64], [3.08, 0.32, 37.84], [3.08, 0.32, 35.48], [2.36, 5.31, 35.5], [2.36, 5.31, 33.22], [3.08, 0.32, 33.22], [3.07, 0.32, 30.95], [2.36, 5.31, 30.95], [2.35, 5.31, 28.67], [3.08, 0.32, 28.72], [3.11, 0.33, 26.49], [2.32, 5.34, 26.23], [6.64, 3.89, 37.64], [0.23, 6.02, 37.84], [0.23, 6.02, 35.48], [6.64, 3.88, 35.5], [6.64, 3.89, 33.22], [0.22, 6.02, 33.22], [0.22, 6.02, 30.96], [6.64, 3.88, 31.0], [6.64, 3.88, 28.74], [0.22, 6.02, 28.71], [0.14, 6.01, 26.48], [6.64, 3.89, 26.48]], "relaxed_positions_A": [[1.76, 0.01, 6.96], [1.76, 1.79, 7.91], [7.11, 1.79, 8.84], [1.76, 0.01, 9.57], [7.1, 0.0, 10.54], [7.12, 1.78, 11.54], [1.78, 0.0, 12.14], [1.78, 1.78, 13.15], [0.0, 1.78, 14.19], [1.78, 0.0, 14.69], [0.0, 0.0, 15.73], [0.0, 1.78, 16.77], [1.78, 0.0, 17.27], [1.78, 1.78, 18.31], [0.02, 1.83, 19.37], [1.9, 0.17, 19.86], [0.11, 0.04, 20.84], [0.26, 1.8, 21.97], [1.58, 6.89, 22.43], [0.97, 1.27, 23.87], [6.14, 1.82, 24.38], [1.76, 3.57, 6.96], [1.76, 5.35, 7.91], [7.11, 5.36, 8.84], [1.76, 3.57, 9.57], [7.1, 3.56, 10.54], [7.12, 5.35, 11.54], [1.78, 3.56, 12.14], [1.78, 5.35, 13.15], [0.0, 5.35, 14.19], [1.78, 3.56, 14.69], [0.0, 3.56, 15.73], [0.0, 5.35, 16.77], [1.78, 3.56, 17.27], [1.78, 5.35, 18.31], [7.13, 5.72, 19.22], [1.69, 3.83, 20.08], [7.01, 3.44, 20.93], [6.82, 5.32, 21.69], [1.75, 3.2, 24.1], [2.21, 5.36, 23.96], [0.15, 5.92, 24.29], [5.32, 0.01, 6.96], [5.32, 1.79, 7.91], [3.54, 1.79, 8.84], [5.33, 0.01, 9.57], [3.54, 0.0, 10.54], [3.56, 1.78, 11.54], [5.35, 0.0, 12.14], [5.35, 1.78, 13.15], [3.56, 1.78, 14.19], [5.35, 0.0, 14.69], [3.56, 0.0, 15.73], [3.56, 1.78, 16.77], [5.35, 0.0, 17.27], [5.35, 1.78, 18.31], [3.54, 2.13, 19.26], [5.24, 0.26, 20.02], [3.51, 7.18, 21.17], [3.22, 1.96, 21.94], [5.03, 0.16, 22.7], [4.28, 2.17, 23.76], [2.96, 0.52, 24.32], [5.32, 3.57, 6.96], [5.32, 5.35, 7.91], [3.54, 5.36, 8.84], [5.33, 3.57, 9.57], [3.54, 3.56, 10.54], [3.56, 5.35, 11.54], [5.35, 3.56, 12.14], [5.35, 5.35, 13.15], [3.56, 5.35, 14.19], [5.35, 3.56, 14.69], [3.56, 3.56, 15.73], [3.56, 5.35, 16.77], [5.35, 3.56, 17.27], [5.35, 5.35, 18.31], [3.59, 5.37, 19.38], [5.44, 3.67, 19.74], [3.66, 3.63, 20.78], [3.49, 5.29, 22.07], [5.28, 3.43, 22.31], [5.55, 5.44, 23.23], [4.21, 4.37, 24.36], [3.78, 2.44, 37.58], [4.5, 4.58, 37.79], [4.49, 4.58, 35.43], [3.78, 2.44, 35.45], [3.78, 2.44, 33.17], [4.49, 4.58, 33.17], [4.49, 4.57, 30.88], [3.77, 2.45, 30.94], [3.8, 2.42, 28.68], [4.48, 4.57, 28.65], [4.52, 4.57, 26.45], [3.82, 2.43, 26.29], [5.21, 6.72, 37.58], [5.92, 1.73, 37.79], [5.92, 1.72, 35.43], [5.21, 6.71, 35.45], [5.2, 6.72, 33.17], [5.92, 1.73, 33.17], [5.91, 1.72, 30.88], [5.21, 6.71, 30.96], [5.2, 6.72, 28.69], [5.94, 1.74, 28.65], [5.95, 1.74, 26.45], [5.2, 6.72, 26.4], [0.93, 1.01, 37.58], [1.65, 3.15, 37.79], [1.64, 3.15, 35.43], [0.93, 1.01, 35.45], [0.93, 1.01, 33.17], [1.64, 3.15, 33.17], [1.64, 3.14, 30.88], [0.93, 1.02, 30.93], [0.93, 1.02, 28.65], [1.65, 3.16, 28.64], [1.63, 3.21, 26.37], [0.94, 1.04, 26.27], [2.36, 5.29, 37.58], [3.07, 0.3, 37.79], [3.07, 0.3, 35.43], [2.36, 5.29, 35.45], [2.35, 5.29, 33.17], [3.07, 0.3, 33.17], [3.07, 0.31, 30.89], [2.35, 5.28, 30.91], [2.35, 5.3, 28.59], [3.06, 0.31, 28.63], [3.12, 0.3, 26.39], [2.33, 5.34, 26.2], [6.63, 3.86, 37.58], [0.22, 6.0, 37.79], [0.22, 6.0, 35.43], [6.63, 3.86, 35.45], [6.63, 3.86, 33.17], [0.21, 6.0, 33.17], [0.22, 6.02, 30.89], [6.64, 3.86, 30.96], [6.63, 3.88, 28.71], [0.21, 6.0, 28.64], [0.16, 6.0, 26.41], [6.63, 3.88, 26.45]], "largest_force_eV_per_A": 0.073}, "notes_on_the_results": {"warnings": ["The joined cell has rearranged, moving an atom of O in HfO₂ by 1.7 Å, and another search could end elsewhere.", "The crystals have begun to react or mix, and the values include that. These atoms have lost at least half of their shortest bonds to their own crystal, and are bonded to the other: 1 O of HfO₂ (from Hf to Hf)."]}, "run_times": ["structure search with the learned potential PET-MAD and D3 (144 atoms): 349 s on 16 vCPUs (AMD EPYC).", "r²SCAN+rVV10 potentials and edges of a bulk crystal in our DFT code (6 atoms): 4 s on 16 vCPUs (AMD EPYC).", "HSE06 band edges of a bulk crystal in our DFT code (6 atoms): 7 s on 16 vCPUs (AMD EPYC).", "r²SCAN+rVV10 relaxation of a slab in our DFT code, 3 runs (60 to 144 atoms): 46 to 333 s each on 16 vCPUs (AMD EPYC).", "r²SCAN+rVV10 single point of a slab in our DFT code (144 atoms): 486 s on 60 vCPUs (Intel Xeon).", "r²SCAN+rVV10 single point of a slab in our DFT code, 2 runs (60 to 84 atoms): 110 to 159 s each on 16 vCPUs (AMD EPYC)."]}